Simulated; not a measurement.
{"formula": "KEu(NH2)3", "space_group": "P2_1/c", "property": "magnetic ground state among collinear orders", "method": {"name": "r²SCAN", "program": "dft", "known_error": "On compounds whose moments are Eu's in our tests, it told rightly whether a magnet has a net moment or is an antiferromagnet in 40 of 65, gave a net moment to 25 of the 51 antiferromagnets, and gave moments to all 6 that have no magnetic order. Its competing phases and elements may have used any of our builds. Put on one zero, their energies agreed within 0.13 meV per atom in nine of ten, but about one magnetic run in fifty ended in another state."}, "notes": ["The moments are spins alone, and a site's is that within a sphere whose radius is about 0.4 of its atom's shortest bond.", "The polarisation is averaged over about 0.1 eV.", "r²SCAN can make the volume of a compound of divalent Eu 5% too small.", "r²SCAN can choose the wrong magnetic order in a metal."], "caution": "Some of these results are doubtful; see the notes after them.", "values": {"magnetic_order": "ferromagnetic", "kind_of_order_is_decided_in_this_method": false, "net_moment_μB_per_formula_unit": 6.92, "magnetisation_T": 0.61, "site_moments_μB": {"Eu": 6.68}, "spin_polarisation_at_fermi_level_percent": 82, "list_of_orders": [{"order": "spins opposed in none of the Eu–Eu pairs at 3.52 Å, none at 6.14 Å and 2/3 at 6.65 Å", "energy_meV_per_magnetic_atom": -0.3}, {"order": "spins opposed in none of the Eu–Eu pairs at 3.52 Å, all at 6.14 Å and 1/3 at 6.65 Å", "energy_meV_per_magnetic_atom": -0.1}, {"order": "parallel spins", "energy_meV_per_magnetic_atom": 0}, {"order": "spins opposed in none of the Eu–Eu pairs at 3.52 Å, all at 6.14 Å and all at 6.65 Å", "energy_meV_per_magnetic_atom": 0.1}, {"order": "spins opposed in all of the Eu–Eu pairs at 3.52 Å, none at 6.14 Å and none at 6.65 Å", "energy_meV_per_magnetic_atom": 22}]}, "structure": {"cell": {"a": 6.927, "b": 11.609, "c": 7.013, "beta": 109.49}, "sites": [["K", "4e", 0.2387, 0.0853, 0.1037], ["Eu", "4e", 0.357, 0.7378, 0.5909], ["N", "4e", 0.1183, 0.6503, 0.7623], ["N", "4e", 0.3094, 0.5859, 0.3153], ["N", "4e", 0.3718, 0.178, 0.5461], ["H", "4e", 0.0112, 0.1992, 0.7637], ["H", "4e", 0.0893, 0.5816, 0.8401], ["H", "4e", 0.1563, 0.5841, 0.2316], ["H", "4e", 0.2224, 0.1704, 0.5386], ["H", "4e", 0.354, 0.5059, 0.2855], ["H", "4e", 0.4163, 0.0933, 0.5548]], "relaxed_in": "r²SCAN", "starting_structure": "a guess, made by putting other elements into another crystal's structure, and relaxing or resizing it with learned potentials"}, "ground_state": {"method": "r²SCAN", "program": "dft", "energy_above_hull_meV_per_atom": 0}, "notes_on_the_results": {"notes": ["By their coarse meshes of k-points, the list's energies can be several meV off.", "The crystal's relaxation began in space group P2_1 with 44 atoms in the primitive cell, and ended within 0.03 Å of the higher symmetry of space group P2_1/c.", "The magnetic order is undecided, since the lowest states are too close to rank with confidence. One of them has opposed spins and no net moment, and the values are for another.", "This is the lowest state found from 15 collinear starts. The list's distances and energies, per Eu, are from rougher runs with fewer k-points, on the structure relaxed from parallel spins. With the two compared states relaxed and with the full k-points, the best other state lies within 0.1 meV per Eu of it. The list leaves out further states, from +11.2 up.", "r²SCAN puts europium's filled 4f states too high, which often closes a gap, and then makes its magnetic order and spin polarisation unreliable. In that functional the crystal's electrons nearly fill whole bands, so the real one may well be a semiconductor."]}}